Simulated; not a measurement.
{"material": "I4/mcm Hf₂Ge(211) on Fm-3m MgO(100)", "family": "metals on semiconductors and insulators", "design": {"substrate": "MgO", "film": "Hf2Ge", "fit": 1}, "method": "One abrupt interface between two stoichiometric slabs in vacuum, at 0 K, with the film strained to the substrate. Indices are on the axes of each space group's standard setting. Each crystal was relaxed beforehand in r²SCAN+rVV10 in VASP. The learned potential PET-MAD ranked its faces and endings, and with D3 chose the arrangement, and but for magnetic metals and some other magnets set the film's thinning and inner displacements and each slab's far face, which DFT holds as they are. r²SCAN+rVV10 in our DFT code (PAW, 480 eV, dipole correction) relaxed up to 6 Å on each side of the interface, and the same atoms of each slab alone, for up to three pairs of endings. The values are those of the pair with the highest work of separation less the cost of its two cuts, which is the potential's less what the bare slabs gain in DFT. Band edges are those of the unstrained bulk crystals in HSE06, plus any spin–orbit shift from r²SCAN in VASP, lined up by the atoms' potentials in each slab's middle, and followed to the interface along any field there.", "check_against_measurements": {"summary": "The barriers were compared with published measurements on 249 pairs, whatever face was measured and with a pair's two barriers related by its measured gap, and were 0.45 eV off for electrons and 0.53 for holes (root mean square), with the largest misses on wide gaps. Their differences between two substrates under one metal beat predicting none, though for electrons only narrowly without the gaps of over 5 eV, but those between two metals on one substrate didn't: they were 0.44 eV off against 0.38, though 70% of those measured at 0.2 eV or more had the right sign. The works were compared with those of 62 pairs, mostly from liquid drops on ceramics or glass and then raised by 28% (the median by which the solid metals' calculated surface energies exceed their liquids' measured surface tensions), and were 0.76 J/m² too high on average, most of all on nitrides, SiC and diamond, and their differences were worse than predicting none (1.04 against 0.54 J/m²). The dipole is unchecked. Where two metals' barriers were calculated to differ by 0.65 eV or more, the measured difference was typically a third of that, so a ranking of metals is the calculation's, and may not hold in real contacts. The 25 electron barriers that were calculated at 0.6 eV or less, with 1.5 eV or more for holes, were 0.5 eV too low on average. About a fifth of the library was added after this comparison: most of its magnets, ordered alloys and semimetals, every crystal of over 24 atoms, and those with Pr, Nd or a noble gas. Eleven electron barriers with those metals, seven of them Cr's, were then 0.77 eV off, or 0.43 without Cr on BN, which was 2.2 eV too low. Three more were stopped unfinished.", "properties": {"electron barrier": {"bar": "missed, with an error in a change of substrate of 0.63 eV, against a bar of 0.40 and 1.31 for predicting no change", "least_change_taken_as_resolved": "0.65 eV"}, "hole barrier": {"bar": "missed, with an error in a change of substrate of 0.80 eV, against a bar of 0.40 and 1.71 for predicting no change", "least_change_taken_as_resolved": "0.8 eV"}}, "failed": {"a barrier's change between two metals on one substrate": "an error of 0.44 eV, against a bar of 0.40 and 0.38 for predicting no change", "work of separation": "an error in a change of 1.04 J/m², against a bar of 0.45 and 0.54 for predicting no change"}}, "known_limit": "Against measurements of liquid metals on crystals with a gap, this method's works of separation did worse than predicting no change. They are those of ideal, clean faces, and can be many times the measured ones, above all on diamond, SiC and nitrides. Our DFT code often warns that a k-mesh, which is shifted off Γ, lacks the crystal's symmetry. For 107 bulk crystals with that warning, the HSE06 gaps were within 0.1 eV of VASP's. Its effect on the slabs is untested.", "warnings": ["Nothing tests how far the two crystals would react in time, or whether this interface could be grown. Other faces, endings or oxygen contents can give very different values."], "substrate": {"formula": "MgO", "space_group": "Fm-3m", "lattice_lengths_A": [4.185, 4.185, 4.185], "face": "(100)", "cells_in_the_ending": 1, "outer_planes_before_relaxing": "MgO, MgO at 2.1 Å", "on_the_relaxed_bare_face": "each element's outermost atom lies at a depth of 0.0 Å for O and 0.0 Å for Mg", "hse06_gap_eV": 6.69, "r2scan_rvv10_gap_without_spin_orbit_coupling_eV": 5.78, "spin_orbit_coupling_included": false, "bare_ionisation_energy_eV": 6.3, "bare_electron_affinity_eV": -0.39}, "film": {"formula": "Hf2Ge", "space_group": "I4/mcm", "lattice_lengths_A": [6.576, 6.576, 5.258], "face": "(211)", "cells_in_the_ending": 1, "outer_planes_before_relaxing": "HfGe, Hf₂ at 0.6 Å, HfGe at 1.2 Å, HfGe at 2.7 Å", "on_the_relaxed_bare_face": "each element's outermost atom lies at a depth of 0.0 Å for Ge and 0.5 Å for Hf", "note": "The lattice lengths are the unstrained crystal's, and the bare levels the strained film's.", "bare_work_function_eV": 4.27}, "fit": "2 cells of Hf₂Ge(211) on 10 of MgO(100), with [01-1] along [010], in 87.6 Å² and 240 atoms; the film is strained by +0.6% and −1.8% in the plane and +0.4% along its normal", "values": {"electron_barrier_eV": 2.49, "hole_barrier_eV": 4.21, "work_of_separation_J_per_m2": 1.06, "shortest_distance_across_A": 2.15, "interface_dipole_eV": 2.17}, "standard_errors": {}, "definitions": {"electron_barrier_eV": "The substrate's conduction edge less the Fermi level.", "hole_barrier_eV": "The Fermi level less the substrate's valence edge.", "work_of_separation_J_per_m2": "The energy to part the interface into two relaxed slabs, with the film still strained.", "shortest_distance_across_A": "The shortest distance between an atom of the substrate and one of the film.", "interface_dipole_eV": "How far joining raises the film's levels against the substrate's, from where a common vacuum level puts them."}, "search": ["the learned potential PET-MAD, with D3's dispersion, relaxed 32 placings, and has a work of separation of 1.13 J/m² for this one", "MgO ends, before relaxing and in one cell of its face, in MgO, MgO at 2.1 Å", "Hf₂Ge ends, before relaxing and in one cell of its face, in HfGe, Hf₂ at 0.6 Å, HfGe at 1.2 Å, HfGe at 2.7 Å"], "other_endings": [], "bonding": "shortest distance across 2.15 Å (Hf–O, the film's atom first); contacts within 1.17 times their covalent radii and 0.7 Å of both atoms' shortest: Hf–O 3.4 per nm² at 2.15–2.20 Å, Ge–Mg 2.3 per nm² at 2.63 Å, Hf–Mg 8.0 per nm² at 3.30–3.65 Å", "structure": {"cell_A": [[-5.918, 5.918, 0.0], [-8.877, -5.918, 0.0], [0.0, 0.0, 44.8]], "symbols": "Mg O Mg O Mg O Mg O Mg O Mg O Mg O Mg O Mg O Mg O Mg O Mg O Mg O Mg O Mg O Mg O Mg O Mg O Mg O Mg O Mg O Mg O Mg O Mg O Mg O Mg O Mg O Mg O Mg O Mg O Mg O Mg O Mg O Mg O Mg O Mg O Mg O Mg O Mg O Mg O Mg O Mg O Mg O Mg O Mg O Mg O Mg O Mg O Mg O Mg O Mg O Mg O Mg O Mg O Mg O Mg O Mg O Mg O Mg O Mg O Mg O Mg O Mg O Mg O Mg O Mg O Mg O Mg O Mg O Mg O Mg O Mg O Mg O Mg O Mg O Mg O Mg O Mg O Mg O Mg O Mg O Mg O Mg O Mg O Mg O Mg O Mg O Mg O Mg O Mg O Ge Hf Hf Hf Hf Ge Ge Hf Hf Hf Hf Ge Ge Hf Hf Hf Hf Ge Ge Hf Hf Hf Hf Ge Ge Hf Hf Hf Hf Ge Ge Hf Hf Hf Hf Ge Ge Hf Hf Hf Hf Ge Ge Hf Hf Hf Hf Ge Ge Hf Hf Hf Hf Ge Ge Hf Hf Hf Hf Ge", "substrate_atoms": 180, "positions_from_the_learned_potential_A": [[-11.84, -0.0, 7.03], [-10.36, 1.48, 7.01], [-10.36, 1.48, 9.12], [-11.84, -0.0, 9.14], [-8.88, 2.96, 11.21], [-10.36, 1.48, 11.23], [-10.36, 1.48, 13.31], [-5.92, -2.96, 13.31], [-11.84, -0.0, 15.4], [-10.36, 1.48, 15.4], [-10.36, 1.48, 17.5], [-8.88, 0.0, 17.5], [-11.83, 0.01, 19.6], [-10.36, 1.48, 19.59], [-10.37, 1.49, 21.7], [-11.83, 0.05, 21.75], [-11.9, -0.09, 23.96], [-10.45, 1.48, 24.19], [-8.88, -2.96, 7.03], [-7.4, -1.48, 7.01], [-7.4, -1.48, 9.12], [-8.88, -2.96, 9.14], [-5.92, -0.0, 11.21], [-7.4, -1.48, 11.23], [-7.4, -1.48, 13.31], [-8.88, -0.0, 13.31], [-8.88, -2.96, 15.4], [-7.4, -1.48, 15.4], [-7.4, -1.48, 17.5], [-5.92, -2.96, 17.5], [-8.88, -2.95, 19.6], [-7.39, -1.49, 19.59], [-7.37, -1.49, 21.69], [-8.86, -2.96, 21.68], [-8.93, -2.92, 23.79], [-7.35, -1.49, 23.66], [-8.88, -0.0, 7.03], [-7.4, 1.48, 7.01], [-7.4, 1.48, 9.12], [-8.88, -0.0, 9.14], [-5.92, 2.96, 11.21], [-7.4, 1.48, 11.23], [-7.4, 1.48, 13.31], [-8.88, 2.96, 13.31], [-8.88, 0.0, 15.4], [-7.4, 1.48, 15.4], [-7.4, 1.48, 17.5], [-5.92, -0.0, 17.5], [-8.88, -0.0, 19.6], [-7.41, 1.47, 19.58], [-7.39, 1.47, 21.67], [-8.92, 0.02, 21.7], [-8.84, -0.03, 23.82], [-7.38, 1.49, 23.65], [-8.88, 2.96, 7.03], [-7.4, 4.44, 7.01], [-7.4, 4.44, 9.12], [-8.88, 2.96, 9.14], [-0.0, -0.0, 11.21], [-7.4, 4.44, 11.23], [-7.4, 4.44, 13.31], [-2.96, -0.0, 13.31], [-8.88, 2.96, 15.4], [-7.4, 4.44, 15.4], [-7.4, 4.44, 17.5], [-5.92, 2.96, 17.5], [-8.88, 2.95, 19.6], [-7.4, 4.43, 19.58], [-7.39, 4.42, 21.68], [-8.92, 2.95, 21.73], [-8.75, 2.93, 23.87], [-7.34, 4.4, 23.75], [-5.92, -2.96, 7.03], [-4.44, -1.48, 7.01], [-4.44, -1.48, 9.12], [-5.92, -2.96, 9.14], [-2.96, -0.0, 11.21], [-4.44, -1.48, 11.23], [-4.44, -1.48, 13.31], [-5.92, -0.0, 13.31], [-5.92, -2.96, 15.4], [-4.44, -1.48, 15.4], [-4.44, -1.48, 17.5], [-8.88, 2.96, 17.5], [-5.91, -2.96, 19.6], [-4.44, -1.5, 19.58], [-4.43, -1.49, 21.69], [-5.89, -2.99, 21.77], [-5.96, -2.89, 24.06], [-4.24, -1.44, 24.13], [-5.92, -0.0, 7.03], [-4.44, 1.48, 7.01], [-4.44, 1.48, 9.12], [-5.92, -0.0, 9.14], [-2.96, 2.96, 11.21], [-4.44, 1.48, 11.23], [-4.44, 1.48, 13.31], [-5.92, 2.96, 13.31], [-5.92, -0.0, 15.4], [-4.44, 1.48, 15.4], [-4.44, 1.48, 17.5], [-2.96, 0.0, 17.5], [-5.91, -0.01, 19.59], [-4.44, 1.47, 19.57], [-4.45, 1.46, 21.65], [-5.89, -0.04, 21.65], [-5.96, 0.03, 23.9], [-4.46, 1.44, 23.64], [-5.92, 2.96, 7.03], [-4.44, 4.44, 7.01], [-4.44, 4.44, 9.12], [-5.92, 2.96, 9.14], [-11.84, -0.0, 11.21], [-4.44, 4.44, 11.23], [-13.32, -1.48, 13.31], [-14.8, -0.0, 13.31], [-5.92, 2.96, 15.4], [-13.32, -1.48, 15.4], [-4.44, 4.44, 17.5], [-2.96, 2.96, 17.5], [-5.92, 2.96, 19.58], [-13.31, -1.46, 19.58], [-13.32, -1.47, 21.67], [-5.92, 2.96, 21.62], [-5.86, 2.93, 23.75], [-4.47, 4.46, 23.67], [-2.96, -0.0, 7.03], [-1.48, 1.48, 7.01], [-1.48, 1.48, 9.12], [-2.96, -0.0, 9.14], [-8.88, -2.96, 11.21], [-1.48, 1.48, 11.23], [-10.36, -4.44, 13.31], [-2.96, 2.96, 13.31], [-2.96, -0.0, 15.4], [-10.36, -4.44, 15.4], [-1.48, 1.48, 17.5], [-0.0, 0.0, 17.5], [-2.96, -0.01, 19.59], [-10.35, -4.44, 19.57], [-10.35, -4.43, 21.64], [-2.96, -0.04, 21.66], [-2.91, 0.09, 23.79], [-1.49, 1.49, 23.64], [-2.96, 2.96, 7.03], [-10.36, -1.48, 7.01], [-10.36, -1.48, 9.12], [-2.96, 2.96, 9.14], [-8.88, -0.0, 11.21], [-10.36, -1.48, 11.23], [-10.36, -1.48, 13.31], [-11.84, -0.0, 13.31], [-11.84, -2.96, 15.4], [-10.36, -1.48, 15.4], [-10.36, -1.48, 17.5], [-8.88, -2.96, 17.5], [-11.84, -2.95, 19.59], [-10.36, -1.47, 19.59], [-10.37, -1.46, 21.7], [-11.83, -2.94, 21.65], [-2.96, 2.93, 23.76], [-10.35, -1.47, 23.85], [-0.0, -0.0, 7.03], [-7.4, -4.44, 7.01], [-7.4, -4.44, 9.12], [-0.0, -0.0, 9.14], [-5.92, -2.96, 11.21], [-7.4, -4.44, 11.23], [-7.4, -4.44, 13.31], [-8.88, -2.96, 13.31], [0.0, 0.0, 15.4], [-7.4, -4.44, 15.4], [-7.4, -4.44, 17.5], [-11.84, 0.0, 17.5], [-8.87, -5.92, 19.59], [-7.38, -4.43, 19.59], [-7.39, -4.43, 21.69], [-8.86, -5.89, 21.66], [-0.08, -0.02, 23.8], [-7.54, -4.43, 24.12], [-4.97, 2.85, 37.79], [-3.46, -1.65, 37.28], [-6.99, -1.46, 37.02], [-7.53, 1.69, 36.9], [-6.61, 4.75, 36.58], [-5.06, 0.52, 36.54], [-5.05, -1.77, 35.06], [-4.92, 2.79, 34.84], [-8.46, 2.96, 34.51], [-3.12, 0.12, 34.38], [-6.62, 0.29, 34.08], [-6.53, 4.85, 33.78], [-6.52, 2.6, 32.51], [-4.94, -1.7, 32.26], [-4.02, 1.42, 31.95], [-9.02, 1.53, 31.78], [-2.19, -1.27, 31.47], [-6.53, 0.35, 31.22], [-6.53, -1.92, 29.96], [-6.46, 2.68, 29.67], [-9.95, 2.83, 29.35], [-4.6, -0.03, 29.26], [-8.14, 0.19, 28.98], [-2.13, -1.19, 28.63], [-8.05, 2.48, 27.18], [-6.47, -1.84, 27.22], [-5.56, 1.27, 26.95], [-6.1, 4.43, 26.69], [-3.84, -1.32, 26.33], [-8.04, 0.11, 26.29], [-9.41, -0.11, 37.79], [-7.9, -4.61, 37.28], [-2.55, 1.5, 37.02], [-11.97, -1.27, 36.9], [-11.05, 1.79, 36.58], [-9.5, -2.44, 36.54], [-9.49, -4.73, 35.06], [-9.36, -0.17, 34.84], [-12.9, 0.0, 34.51], [-7.55, -2.84, 34.38], [-11.06, -2.67, 34.08], [-10.97, 1.9, 33.78], [-10.96, -0.36, 32.51], [-9.38, -4.66, 32.26], [-8.46, -1.54, 31.95], [-4.58, 4.49, 31.78], [-6.63, -4.23, 31.47], [-10.96, -2.61, 31.22], [-2.08, 1.06, 29.92], [-10.87, -0.32, 29.67], [-14.37, -0.14, 29.34], [-9.02, -2.98, 29.19], [-3.69, 3.13, 28.97], [-6.49, -4.19, 28.65], [-12.37, -0.53, 27.2], [-1.95, 1.12, 27.1], [-9.96, -1.78, 26.65], [-10.51, 1.49, 26.47], [-7.96, -4.33, 26.3], [-3.68, 3.02, 26.27]], "relaxed_positions_A": [[-11.84, -0.0, 7.03], [-10.36, 1.48, 7.01], [-10.36, 1.48, 9.12], [-11.84, -0.0, 9.14], [-8.88, 2.96, 11.21], [-10.36, 1.48, 11.23], [-10.36, 1.48, 13.31], [-5.92, -2.96, 13.31], [-11.84, 0.0, 15.4], [-10.36, 1.48, 15.4], [-10.36, 1.48, 17.5], [-8.88, 0.0, 17.5], [-11.84, 0.0, 19.6], [-10.36, 1.48, 19.6], [-10.37, 1.49, 21.68], [-11.84, 0.06, 21.77], [-11.89, -0.11, 23.95], [-10.44, 1.49, 24.3], [-8.88, -2.96, 7.03], [-7.4, -1.48, 7.01], [-7.4, -1.48, 9.12], [-8.88, -2.96, 9.14], [-5.92, -0.0, 11.21], [-7.4, -1.48, 11.23], [-7.4, -1.48, 13.31], [-8.88, 0.0, 13.31], [-8.88, -2.96, 15.4], [-7.4, -1.48, 15.4], [-7.4, -1.48, 17.5], [-5.92, -2.96, 17.5], [-8.88, -2.95, 19.6], [-7.39, -1.49, 19.6], [-7.38, -1.49, 21.71], [-8.85, -2.96, 21.69], [-8.94, -2.9, 23.8], [-7.35, -1.5, 23.69], [-8.88, -0.0, 7.03], [-7.4, 1.48, 7.01], [-7.4, 1.48, 9.12], [-8.88, -0.0, 9.14], [-5.92, 2.96, 11.21], [-7.4, 1.48, 11.23], [-7.4, 1.48, 13.31], [-8.88, 2.96, 13.31], [-8.88, 0.0, 15.4], [-7.4, 1.48, 15.4], [-7.4, 1.48, 17.5], [-5.92, 0.0, 17.5], [-8.88, -0.0, 19.61], [-7.41, 1.48, 19.6], [-7.39, 1.47, 21.69], [-8.92, 0.03, 21.71], [-8.84, -0.04, 23.84], [-7.4, 1.49, 23.68], [-8.88, 2.96, 7.03], [-7.4, 4.44, 7.01], [-7.4, 4.44, 9.12], [-8.88, 2.96, 9.14], [-0.0, -0.0, 11.21], [-7.4, 4.44, 11.23], [-7.4, 4.44, 13.31], [-2.96, 0.0, 13.31], [-8.88, 2.96, 15.4], [-7.4, 4.44, 15.4], [-7.4, 4.44, 17.5], [-5.92, 2.96, 17.5], [-8.88, 2.96, 19.6], [-7.41, 4.43, 19.6], [-7.39, 4.43, 21.71], [-8.93, 2.96, 21.76], [-8.74, 2.93, 23.88], [-7.35, 4.41, 23.8], [-5.92, -2.96, 7.03], [-4.44, -1.48, 7.01], [-4.44, -1.48, 9.12], [-5.92, -2.96, 9.14], [-2.96, -0.0, 11.21], [-4.44, -1.48, 11.23], [-4.44, -1.48, 13.31], [-5.92, 0.0, 13.31], [-5.92, -2.96, 15.4], [-4.44, -1.48, 15.4], [-4.44, -1.48, 17.5], [-8.88, 2.96, 17.5], [-5.92, -2.96, 19.59], [-4.44, -1.5, 19.59], [-4.44, -1.48, 21.67], [-5.88, -2.99, 21.8], [-5.97, -2.9, 24.09], [-4.26, -1.45, 24.27], [-5.92, -0.0, 7.03], [-4.44, 1.48, 7.01], [-4.44, 1.48, 9.12], [-5.92, -0.0, 9.14], [-2.96, 2.96, 11.21], [-4.44, 1.48, 11.23], [-4.44, 1.48, 13.31], [-5.92, 2.96, 13.31], [-5.92, 0.0, 15.4], [-4.44, 1.48, 15.4], [-4.44, 1.48, 17.5], [-2.96, 0.0, 17.5], [-5.92, -0.0, 19.6], [-4.44, 1.47, 19.58], [-4.45, 1.47, 21.68], [-5.9, -0.04, 21.68], [-5.98, 0.04, 23.87], [-4.47, 1.43, 23.68], [-5.92, 2.96, 7.03], [-4.44, 4.44, 7.01], [-4.44, 4.44, 9.12], [-5.92, 2.96, 9.14], [-11.84, -0.0, 11.21], [-4.44, 4.44, 11.23], [-13.32, -1.48, 13.31], [-14.8, 0.0, 13.31], [-5.92, 2.96, 15.4], [-13.32, -1.48, 15.4], [-4.44, 4.44, 17.5], [-2.96, 2.96, 17.5], [-5.92, 2.96, 19.6], [-13.31, -1.46, 19.59], [-13.33, -1.47, 21.7], [-5.93, 2.96, 21.64], [-5.87, 2.92, 23.77], [-4.48, 4.47, 23.71], [-2.96, -0.0, 7.03], [-1.48, 1.48, 7.01], [-1.48, 1.48, 9.12], [-2.96, -0.0, 9.14], [-8.88, -2.96, 11.21], [-1.48, 1.48, 11.23], [-10.36, -4.44, 13.31], [-2.96, 2.96, 13.31], [-2.96, 0.0, 15.4], [-10.36, -4.44, 15.4], [-1.48, 1.48, 17.5], [0.0, 0.0, 17.5], [-2.96, -0.0, 19.6], [-10.36, -4.44, 19.59], [-10.36, -4.43, 21.68], [-2.96, -0.04, 21.7], [-2.9, 0.1, 23.83], [-1.48, 1.5, 23.69], [-2.96, 2.96, 7.03], [-10.36, -1.48, 7.01], [-10.36, -1.48, 9.12], [-2.96, 2.96, 9.14], [-8.88, -0.0, 11.21], [-10.36, -1.48, 11.23], [-10.36, -1.48, 13.31], [-11.84, 0.0, 13.31], [-11.84, -2.96, 15.4], [-10.36, -1.48, 15.4], [-10.36, -1.48, 17.5], [-8.88, -2.96, 17.5], [-11.84, -2.95, 19.6], [-10.36, -1.47, 19.6], [-10.37, -1.46, 21.72], [-11.84, -2.94, 21.66], [-2.97, 2.94, 23.79], [-10.36, -1.45, 23.8], [-0.0, -0.0, 7.03], [-7.4, -4.44, 7.01], [-7.4, -4.44, 9.12], [-0.0, -0.0, 9.14], [-5.92, -2.96, 11.21], [-7.4, -4.44, 11.23], [-7.4, -4.44, 13.31], [-8.88, -2.96, 13.31], [0.0, 0.0, 15.4], [-7.4, -4.44, 15.4], [-7.4, -4.44, 17.5], [-11.84, 0.0, 17.5], [-8.88, -5.92, 19.6], [-7.39, -4.43, 19.6], [-7.4, -4.43, 21.69], [-8.86, -5.89, 21.69], [-0.08, -0.02, 23.81], [-7.51, -4.43, 24.21], [-4.96, 2.82, 37.88], [-3.44, -1.68, 37.37], [-6.97, -1.49, 37.11], [-7.51, 1.66, 37.0], [-6.59, 4.72, 36.68], [-5.04, 0.49, 36.63], [-5.03, -1.79, 35.15], [-4.9, 2.77, 34.94], [-8.45, 2.94, 34.61], [-3.1, 0.09, 34.47], [-6.6, 0.27, 34.18], [-6.51, 4.83, 33.88], [-6.5, 2.58, 32.6], [-4.92, -1.73, 32.36], [-4.01, 1.39, 32.05], [-9.0, 1.5, 31.87], [-2.17, -1.29, 31.56], [-6.51, 0.32, 31.32], [-6.51, -1.95, 30.06], [-6.44, 2.65, 29.75], [-9.93, 2.81, 29.45], [-4.58, -0.07, 29.34], [-8.11, 0.14, 29.06], [-2.11, -1.22, 28.71], [-8.04, 2.44, 27.28], [-6.5, -1.89, 27.3], [-5.51, 1.28, 27.01], [-6.11, 4.4, 26.75], [-3.82, -1.33, 26.37], [-7.99, 0.05, 26.33], [-9.39, -0.14, 37.88], [-7.88, -4.64, 37.37], [-2.53, 1.47, 37.11], [-11.95, -1.3, 37.0], [-11.03, 1.76, 36.68], [-9.48, -2.47, 36.63], [-9.47, -4.75, 35.15], [-9.34, -0.19, 34.94], [-12.88, -0.02, 34.61], [-7.53, -2.87, 34.47], [-11.04, -2.69, 34.18], [-10.95, 1.87, 33.88], [-10.94, -0.38, 32.6], [-9.36, -4.69, 32.36], [-8.44, -1.57, 32.05], [-4.56, 4.46, 31.87], [-6.61, -4.25, 31.56], [-10.94, -2.64, 31.32], [-2.07, 1.01, 30.02], [-10.85, -0.34, 29.75], [-14.36, -0.15, 29.43], [-9.0, -3.02, 29.31], [-3.66, 3.09, 29.05], [-6.48, -4.22, 28.73], [-12.39, -0.56, 27.31], [-1.95, 1.1, 27.21], [-9.92, -1.74, 26.88], [-10.52, 1.47, 26.5], [-7.94, -4.33, 26.34], [-3.63, 2.99, 26.33]], "largest_force_eV_per_A": 0.03}, "run_times": ["structure search with the learned potential PET-MAD and D3 (240 atoms): 315 s on 16 vCPUs (AMD EPYC).", "r²SCAN+rVV10 potentials and edges of a bulk crystal in our DFT code (2 atoms): 6 s on 16 vCPUs (Intel Xeon).", "HSE06 band edges of a bulk crystal in our DFT code (2 atoms): 4 s on 16 vCPUs (AMD EPYC).", "r²SCAN+rVV10 relaxation of a slab in our DFT code, 3 runs (60 to 240 atoms): 61 to 963 s each on 16 vCPUs (AMD EPYC).", "r²SCAN+rVV10 single point of a slab in our DFT code (240 atoms): 419 s on 60 vCPUs (AMD EPYC).", "r²SCAN+rVV10 single point of a slab in our DFT code, 2 runs (60 to 180 atoms): 58 to 293 s each on 16 vCPUs (AMD EPYC, Intel Xeon)."]}